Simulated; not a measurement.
{"series": "Ta clusters on bare RuO₂(110)", "what_changes": "the number of atoms", "about": "These values are gathered from the members' own records, and the series may have further members that aren't given here. A pair of members is compared in the methods that have both. The methods disagree on it if two put it in opposite orders, each by more than any stated margin, and it's otherwise too close to tell if one is within that margin. Signs are counted likewise. A percentage is null where the mean size is within the margin. Agreement between methods doesn't show that they're right.", "quantities": [{"quantity": "energy per atom over the bulk metal, in eV", "methods_and_checks": ["Slab DFT in our DFT code, on the lowest flat and heaped clusters that a search with learned potentials and DFT found. Each semilocal method relaxed those, and any hybrid's or VASP's values are single points. A positive binding is a gain. One that breaks or much stretches a bond of the slab counts as reacted, and is used only where no other was found, or where most clusters react. A cluster is heaped if an atom sits on top of others, or stands over 1.2 Å above one and clearly further from the slab, so an upright one counts. Any other is called flat, and can be tilted, puckered or even three-dimensional. Either may be a saddle. This method missed our own marks against measurements. In r²SCAN+rVV10, dimers' binding on metals had a median error of 47% (0.09 eV; always guessing the measured median gives 34%), too strong in 6 of 14, with the right sign in 10 of 11 changes over 0.1 eV. Lone atoms' binding, nearly all on metals, had a median error of 26% (0.53 eV; always guessing the measured median gives 15%), too strong in 21 of 26, with the right sign in 48 of 62 changes over 0.1 eV. Whether the flat cluster of six is the lower gave the observed wetting in 50 of 59 pairs, and wrongly said 'wets' in 9 and 'does not wet' in 0, while guessing that metals alone are wetted gets 50. No nitride, silica or passivated face was among these. The search can miss a form's lowest cluster, and the slab, its mesh or a sheet's cell can be too small. A search of twice the effort from another seed, on 25 random pairs whose surface mostly stays intact, ended over 0.1 eV lower for 8 of 129 structures and as much higher for 1 (by at most 1.2 eV, or 11% of that one's binding against free atoms). It found 6 forms that the first hadn't, and missed 3. With a denser mesh (and a metal one layer thicker) or a wider sheet, the binding per atom of 12 clusters of four against free atoms moved by at most 0.09 eV (2%). Heaped less flat moved by at most 0.11 eV (10% of its mean size), but for one case whose new search missed the lowest heap, by 2.0 eV."], "members": [{"member": "2 atoms", "note": "The surface reacts, and a lower structure may well have been missed.", "PBEsol": -2.84, "r²SCAN+rVV10": -3.31, "RPBE": -2.88}, {"member": "3 atoms", "note": "The surface reacts, and a lower structure may well have been missed.", "PBEsol": -2.86, "r²SCAN+rVV10": -3.18, "RPBE": -2.92}], "agreement": {"margin": 0.04, "all methods": {"on_each_member's_sign": {"agree": 2, "disagree": 0}, "on_each_pair's_order": {"agree": 0, "disagree": 0, "too_close_to_tell": 1}}, "r²SCAN+rVV10 against PBEsol": {"on_each_member's_sign": {"agree": 2, "disagree": 0}, "on_each_pair's_order": {"agree": 0, "disagree": 0, "too_close_to_tell": 1}, "mean_difference": -0.395, "mean_absolute_difference_as_percent_of_the_mean_size": 13.9, "mean_absolute_difference_in_changes_between_members_as_percent_of_their_mean_size": null}, "RPBE against PBEsol": {"on_each_member's_sign": {"agree": 2, "disagree": 0}, "on_each_pair's_order": {"agree": 0, "disagree": 0, "too_close_to_tell": 1}, "mean_difference": -0.05, "mean_absolute_difference_as_percent_of_the_mean_size": 1.8, "mean_absolute_difference_in_changes_between_members_as_percent_of_their_mean_size": null}}}]}